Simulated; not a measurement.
{"series": "Core-level shifts of Mg in rutile TiO₂", "what_changes": "its site, its partner and the charge", "about": "These values are gathered from the members' own records, and the series may have further members that aren't given here. A pair of members is compared in the methods that have both. The methods disagree on it if two put it in opposite orders, each by more than any stated margin, and it's otherwise too close to tell if one is within that margin. Signs are counted likewise. A percentage is null where the mean size is within the margin. Agreement between methods doesn't show that they're right.", "quantities": [{"quantity": "its Mg 2p shift, against the line of Mg_Ti(-2) in the same crystal, in eV", "methods_and_checks": ["Each is a ΔSCF shift in VASP, with a whole core hole, on r²SCAN's structure in a cell of 144 sites, and is positive for a higher binding energy. A small v is a vacancy. This method missed its lab check: r²SCAN's shifts of hosts' atoms were a mean 56% off those measured for the same bonds at surfaces, at interfaces and in films, mostly too large at charged defects and too small at neutral ones, and its shifts of guests were 89% off. That of Si–H in silicon had the wrong sign, and no metal's line was checked. In our test on one pair of gas molecules, the frozen core of this PAW file for Mg made the Mg 2p shift 13% larger than all-electron ΔSCF's in PySCF."], "members": [{"member": "Al_Ti–Mg_Ti(-3)", "note": "The Mg has 6 O at 2.03 to 2.07 Å.", "r²SCAN": -0.02, "HSE06": -0.02, "PBEsol": -0.01}, {"member": "F_O–Mg_Ti(-1)", "note": "The Mg has 1 F at 2.01 Å and 5 O at 2.02 to 2.04 Å.", "r²SCAN": 0.18, "HSE06": 0.21, "PBEsol": 0.16}, {"member": "Ga_Ti–Mg_Ti(-3)", "note": "The Mg has 6 O at 2.02 to 2.05 Å.", "r²SCAN": -0.1, "HSE06": -0.11, "PBEsol": -0.09}, {"member": "Mg_Ti–H_i(-1)", "note": "The Mg has 6 O at 2.02 to 2.07 Å.", "r²SCAN": 0.04, "HSE06": 0.06, "PBEsol": 0.02}, {"member": "Mg_Ti–v_O(0)", "note": "The Mg has 5 O at 1.94 to 2.03 Å.", "r²SCAN": 0.33, "HSE06": 0.36, "PBEsol": 0.31}], "agreement": {"margin": 0.1, "all methods": {"on_each_member's_sign": {"agree": 2, "disagree": 0, "too_close_to_tell": 3}, "on_each_pair's_order": {"agree": 8, "disagree": 0, "too_close_to_tell": 2}}, "HSE06 against r²SCAN": {"on_each_member's_sign": {"agree": 2, "disagree": 0, "too_close_to_tell": 3}, "on_each_pair's_order": {"agree": 8, "disagree": 0, "too_close_to_tell": 2}, "mean_difference": 0.014, "mean_absolute_difference_as_percent_of_the_mean_size": 13.4, "mean_absolute_difference_in_changes_between_members_as_percent_of_their_mean_size": 10.4}, "PBEsol against r²SCAN": {"on_each_member's_sign": {"agree": 2, "disagree": 0, "too_close_to_tell": 3}, "on_each_pair's_order": {"agree": 8, "disagree": 0, "too_close_to_tell": 2}, "mean_difference": -0.008, "mean_absolute_difference_as_percent_of_the_mean_size": 11.9, "mean_absolute_difference_in_changes_between_members_as_percent_of_their_mean_size": 8.5}}}]}